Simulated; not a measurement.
{"material": "P6/mmm NbAu₂(10-11) on P4₂/mnm ZnSb₂O₆(100)", "family": "metals on semiconductors and insulators", "design": {"substrate": "ZnSb2O6", "film": "NbAu2", "fit": 1}, "method": "One abrupt interface between two stoichiometric slabs in vacuum, at 0 K, with the film strained to the substrate. Indices are on the axes of each space group's standard setting. Each crystal was relaxed beforehand in r²SCAN+rVV10 in VASP. The learned potential PET-MAD ranked its faces and endings, and with D3 chose the arrangement, and but for magnetic metals and some other magnets set the film's thinning and inner displacements and each slab's far face, which DFT holds as they are. r²SCAN+rVV10 in our DFT code (PAW, 480 eV, dipole correction) relaxed up to 6 Å on each side of the interface, and the same atoms of each slab alone, for up to three pairs of endings. The values are those of the pair with the highest work of separation less the cost of its two cuts, which is the potential's less what the bare slabs gain in DFT. Band edges are those of the unstrained bulk crystals in HSE06, plus any spin–orbit shift from r²SCAN in VASP, lined up by the atoms' potentials in each slab's middle, and followed to the interface along any field there.", "check_against_measurements": {"summary": "The barriers were compared with published measurements on 249 pairs, whatever face was measured and with a pair's two barriers related by its measured gap, and were 0.45 eV off for electrons and 0.53 for holes (root mean square), with the largest misses on wide gaps. Their differences between two substrates under one metal beat predicting none, though for electrons only narrowly without the gaps of over 5 eV, but those between two metals on one substrate didn't: they were 0.44 eV off against 0.38, though 70% of those measured at 0.2 eV or more had the right sign. The works were compared with those of 62 pairs, mostly from liquid drops on ceramics or glass and then raised by 28% (the median by which the solid metals' calculated surface energies exceed their liquids' measured surface tensions), and were 0.76 J/m² too high on average, most of all on nitrides, SiC and diamond, and their differences were worse than predicting none (1.04 against 0.54 J/m²). The dipole is unchecked. Where two metals' barriers were calculated to differ by 0.65 eV or more, the measured difference was typically a third of that, so a ranking of metals is the calculation's, and may not hold in real contacts. The 25 electron barriers that were calculated at 0.6 eV or less, with 1.5 eV or more for holes, were 0.5 eV too low on average. About a fifth of the library was added after this comparison: most of its magnets, ordered alloys and semimetals, every crystal of over 24 atoms, and those with Pr, Nd or a noble gas. Eleven electron barriers with those metals, seven of them Cr's, were then 0.77 eV off, or 0.43 without Cr on BN, which was 2.2 eV too low. Three more were stopped unfinished.", "properties": {"electron barrier": {"bar": "missed, with an error in a change of substrate of 0.63 eV, against a bar of 0.40 and 1.31 for predicting no change", "least_change_taken_as_resolved": "0.65 eV"}, "hole barrier": {"bar": "missed, with an error in a change of substrate of 0.80 eV, against a bar of 0.40 and 1.71 for predicting no change", "least_change_taken_as_resolved": "0.8 eV"}}, "failed": {"a barrier's change between two metals on one substrate": "an error of 0.44 eV, against a bar of 0.40 and 0.38 for predicting no change", "work of separation": "an error in a change of 1.04 J/m², against a bar of 0.45 and 0.54 for predicting no change"}}, "known_limit": "Against measurements of liquid metals on crystals with a gap, this method's works of separation did worse than predicting no change. They are those of ideal, clean faces, and can be many times the measured ones, above all on diamond, SiC and nitrides.", "warnings": ["Nothing tests how far the two crystals would react in time, or whether this interface could be grown. Other faces, endings or oxygen contents can give very different values."], "caution": "Some of these results are doubtful; see the notes after them.", "substrate": {"formula": "ZnSb2O6", "space_group": "P4_2/mnm", "lattice_lengths_A": [4.668, 4.668, 9.299], "face": "(100)", "cells_in_the_ending": 1, "outer_planes_before_relaxing": "O₃, ZnSb₂ at 0.9 Å, O₃ at 1.8 Å, O₃ at 2.3 Å", "on_the_relaxed_bare_face": "each element's outermost atom lies at a depth of 0.0 Å for O, 0.8 Å for Zn and 1.1 Å for Sb", "hse06_gap_eV": 2.81, "r2scan_rvv10_gap_without_spin_orbit_coupling_eV": 1.65, "spin_orbit_coupling_included": true, "bare_ionisation_energy_eV": 9.41, "bare_electron_affinity_eV": 6.6}, "film": {"formula": "NbAu2", "space_group": "P6/mmm", "lattice_lengths_A": [4.65, 4.65, 2.733], "face": "(10-11)", "cells_in_the_ending": 1, "outer_planes_before_relaxing": "Au, Nb at 0.4 Å, Au at 0.8 Å, Au at 2.3 Å", "on_the_relaxed_bare_face": "each element's outermost atom lies at a depth of 0.0 Å for Au and 0.5 Å for Nb", "note": "The lattice lengths are the unstrained crystal's, and the bare levels the strained film's.", "bare_work_function_eV": 4.89}, "fit": "2 cells of NbAu₂(10-11) on 1 of ZnSb₂O₆(100), with [1-210] along [010], in 43.4 Å² and 108 atoms; the film is strained by +0.4% and −4.5% in the plane and +3.1% along its normal", "values": {"electron_barrier_eV": -0.45, "hole_barrier_eV": 3.26, "work_of_separation_J_per_m2": 2.75, "shortest_distance_across_A": 1.75, "interface_dipole_eV": -1.27}, "standard_errors": {"electron_barrier_eV": 0.45, "hole_barrier_eV": 0.45, "interface_dipole_eV": 0.45}, "definitions": {"electron_barrier_eV": "The substrate's conduction edge less the Fermi level.", "hole_barrier_eV": "The Fermi level less the substrate's valence edge.", "work_of_separation_J_per_m2": "The energy to part the interface into two relaxed slabs, with the film still strained.", "shortest_distance_across_A": "The shortest distance between an atom of the substrate and one of the film.", "interface_dipole_eV": "How far joining raises the film's levels against the substrate's, from where a common vacuum level puts them.", "standard_errors": "Rough allowances for tied endings, a field in a slab, charge in r²SCAN's bands or a semimetal's gap on the k-mesh. They aren't statistical, and leave out the method's own error."}, "search": ["the learned potential PET-MAD, with D3's dispersion, relaxed 32 placings, and has a work of separation of 3.17 J/m² for this one", "ZnSb₂O₆ ends, before relaxing and in one cell of its face, in O₃, ZnSb₂ at 0.9 Å, O₃ at 1.8 Å, O₃ at 2.3 Å", "NbAu₂ ends, before relaxing and in one cell of its face, in Au, Nb at 0.4 Å, Au at 0.8 Å, Au at 2.3 Å"], "other_endings": [], "bonding": "shortest distance across 1.75 Å (Nb–O, the film's atom first); contacts within 1.17 times their covalent radii and 0.7 Å of both atoms' shortest: Nb–O 6.9 per nm² at 1.75–1.85 Å, Au–Sb 2.3 per nm² at 3.20 Å", "structure": {"cell_A": [[4.668, 0.0, 0.0], [0.0, 9.299, 0.0], [0.0, 0.0, 46.08]], "symbols": "O O O Zn Sb Sb O O O O O O Zn Sb Sb O O O O O O Zn Sb Sb O O O O O O Zn Sb Sb O O O O O O Zn Sb Sb O O O O O O Zn Sb Sb O O O O O O Zn Sb Sb O O O O O O Zn Sb Sb O O O Au Nb Au Au Nb Au Au Nb Au Au Nb Au Au Nb Au Au Nb Au Au Nb Au Au Nb Au Au Nb Au Au Nb Au Au Nb Au Au Nb Au", "substrate_atoms": 72, "positions_from_the_learned_potential_A": [[2.95, 6.35, 6.61], [2.94, 2.95, 6.61], [3.11, 0.0, 6.77], [2.57, 4.65, 7.45], [2.39, 1.57, 7.76], [2.39, 7.73, 7.76], [1.29, 9.3, 8.47], [1.24, 3.0, 8.55], [1.24, 6.3, 8.55], [3.66, 7.72, 9.22], [3.67, 1.58, 9.22], [3.71, 4.65, 9.17], [0.03, 0.0, 10.11], [4.65, 6.2, 10.06], [4.65, 3.1, 10.06], [0.89, 4.65, 10.93], [0.94, 1.61, 10.98], [0.95, 7.69, 10.98], [3.27, 6.25, 11.49], [3.27, 3.05, 11.49], [3.23, 0.0, 11.53], [2.33, 4.65, 12.41], [2.33, 1.56, 12.41], [2.33, 7.74, 12.41], [1.45, 0.0, 13.29], [1.4, 3.04, 13.34], [1.4, 6.26, 13.34], [3.74, 7.69, 13.81], [3.74, 1.61, 13.81], [3.78, 4.65, 13.86], [0.0, 0.0, 14.74], [0.0, 6.21, 14.74], [0.0, 3.09, 14.74], [0.88, 4.65, 15.63], [0.93, 1.61, 15.67], [0.93, 7.69, 15.67], [3.26, 6.26, 16.14], [3.26, 3.04, 16.14], [3.22, 0.0, 16.19], [2.33, 4.65, 17.08], [2.33, 1.56, 17.08], [2.33, 7.74, 17.08], [1.45, 0.0, 17.96], [1.4, 3.04, 18.01], [1.4, 6.26, 18.01], [3.74, 7.69, 18.48], [3.74, 1.61, 18.48], [3.78, 4.65, 18.52], [0.0, 0.0, 19.41], [0.0, 6.21, 19.41], [0.0, 3.09, 19.41], [0.87, 4.65, 20.35], [0.89, 1.61, 20.4], [0.89, 7.7, 20.39], [3.26, 6.23, 20.83], [3.26, 3.07, 20.87], [3.2, 0.01, 20.85], [2.34, 4.65, 21.78], [2.32, 1.57, 21.73], [2.35, 7.73, 21.71], [1.5, 9.29, 22.69], [1.45, 3.01, 22.8], [1.51, 6.27, 22.76], [3.78, 7.71, 23.08], [3.69, 1.59, 23.18], [3.91, 4.68, 23.37], [4.58, 0.0, 23.82], [0.09, 6.31, 24.16], [0.01, 3.04, 24.2], [1.52, 4.57, 25.26], [0.37, 0.38, 25.67], [2.76, 8.26, 25.71], [0.21, 4.33, 39.47], [2.53, 5.95, 38.93], [0.21, 7.59, 39.05], [0.18, 5.73, 37.07], [2.51, 7.46, 36.82], [2.51, 4.54, 36.5], [0.18, 7.18, 34.77], [0.18, 4.29, 34.46], [2.51, 6.07, 34.1], [0.18, 8.62, 32.48], [0.18, 5.74, 32.1], [2.5, 7.54, 31.77], [2.49, 5.52, 30.03], [0.11, 7.29, 29.89], [0.18, 4.24, 29.53], [1.45, 7.25, 27.55], [3.86, 8.94, 26.9], [3.85, 5.88, 27.41], [2.54, 8.98, 39.47], [0.2, 1.3, 38.93], [2.54, 2.94, 39.05], [2.51, 1.08, 37.07], [0.18, 2.81, 36.82], [0.18, 9.19, 36.5], [2.51, 2.53, 34.77], [2.51, 8.94, 34.46], [0.18, 1.42, 34.1], [2.51, 3.97, 32.48], [2.52, 1.1, 32.11], [0.18, 2.84, 31.82], [0.17, 0.9, 29.95], [2.5, 2.6, 29.88], [2.52, 8.93, 29.41], [3.93, 2.93, 27.25], [1.62, 4.4, 27.05], [1.64, 1.54, 27.49]], "relaxed_positions_A": [[2.95, 6.35, 6.61], [2.94, 2.95, 6.61], [3.11, 0.0, 6.77], [2.57, 4.65, 7.45], [2.39, 1.57, 7.76], [2.39, 7.73, 7.76], [1.29, 9.3, 8.47], [1.24, 3.0, 8.55], [1.24, 6.3, 8.55], [3.66, 7.72, 9.22], [3.67, 1.58, 9.22], [3.71, 4.65, 9.17], [0.03, 0.0, 10.11], [4.65, 6.2, 10.06], [4.65, 3.1, 10.06], [0.89, 4.65, 10.93], [0.94, 1.61, 10.98], [0.95, 7.69, 10.98], [3.27, 6.25, 11.49], [3.27, 3.05, 11.49], [3.23, 0.0, 11.53], [2.33, 4.65, 12.41], [2.33, 1.56, 12.41], [2.33, 7.74, 12.41], [1.45, 0.0, 13.29], [1.4, 3.04, 13.34], [1.4, 6.26, 13.34], [3.74, 7.69, 13.81], [3.74, 1.61, 13.81], [3.78, 4.65, 13.86], [0.0, 0.0, 14.74], [0.0, 6.21, 14.74], [0.0, 3.09, 14.74], [0.88, 4.65, 15.63], [0.93, 1.61, 15.67], [0.93, 7.69, 15.67], [3.26, 6.26, 16.14], [3.26, 3.04, 16.14], [3.22, 0.0, 16.19], [2.33, 4.65, 17.08], [2.33, 1.56, 17.08], [2.33, 7.74, 17.08], [1.45, 0.0, 17.96], [1.4, 3.04, 18.01], [1.4, 6.26, 18.01], [3.74, 7.69, 18.48], [3.74, 1.61, 18.48], [3.78, 4.65, 18.52], [0.0, 0.0, 19.41], [0.0, 6.21, 19.41], [0.0, 3.09, 19.41], [0.89, 4.65, 20.31], [0.91, 1.61, 20.35], [0.91, 7.69, 20.36], [3.26, 6.23, 20.82], [3.27, 3.06, 20.84], [3.2, 0.0, 20.84], [2.36, 4.64, 21.81], [2.32, 1.56, 21.72], [2.34, 7.73, 21.71], [1.46, 9.29, 22.64], [1.42, 3.01, 22.74], [1.48, 6.26, 22.73], [3.75, 7.69, 23.1], [3.66, 1.59, 23.16], [3.92, 4.67, 23.38], [4.54, -0.01, 23.81], [0.09, 6.29, 24.19], [0.03, 3.02, 24.2], [1.49, 4.6, 25.18], [0.38, 0.38, 25.63], [2.77, 8.3, 25.73], [0.23, 4.37, 39.51], [2.56, 5.99, 38.97], [0.23, 7.63, 39.09], [0.2, 5.77, 37.11], [2.53, 7.5, 36.86], [2.53, 4.58, 36.54], [0.2, 7.22, 34.81], [0.2, 4.33, 34.5], [2.53, 6.11, 34.14], [0.2, 8.66, 32.52], [0.19, 5.76, 32.18], [2.52, 7.57, 31.8], [2.54, 5.53, 30.05], [0.16, 7.27, 29.98], [0.25, 4.28, 29.52], [1.46, 7.29, 27.6], [3.88, 9.0, 26.89], [3.86, 5.88, 27.44], [2.56, 9.02, 39.51], [0.22, 1.34, 38.97], [2.56, 2.98, 39.09], [2.53, 1.12, 37.11], [0.2, 2.85, 36.86], [0.2, 9.23, 36.54], [2.54, 2.57, 34.81], [2.53, 8.98, 34.5], [0.2, 1.47, 34.14], [2.53, 4.01, 32.52], [2.54, 1.12, 32.2], [0.2, 2.88, 31.82], [0.21, 0.89, 30.02], [2.55, 2.56, 29.98], [2.57, 8.96, 29.43], [3.93, 2.96, 27.31], [1.62, 4.43, 26.98], [1.63, 1.56, 27.54]], "largest_force_eV_per_A": 0.039}, "notes_on_the_results": {"warnings": ["The Fermi level has reached r²SCAN's own conduction band, whose carriers hold it back, so the barriers are less sure. The edges are read just behind the relaxed atoms.", "A negative barrier's size isn't reliable, since the edges were corrected after the charge had settled, and the k-mesh misses the band's extremum. It means that there is little or no barrier, and that the other is about the gap.", "The joined cell has rearranged, moving an atom of O in ZnSb₂O₆ by 3.0 Å and an atom of Au in NbAu₂ by 1.3 Å, and another search could end elsewhere.", "The crystals have begun to react or mix, and the values include that. These atoms have lost at least half of their shortest bonds to their own crystal, and are bonded to the other: 2 O of ZnSb₂O₆ (from Sb to Nb)."]}, "run_times": ["structure search with the learned potential PET-MAD and D3 (108 atoms): 360 s on 16 vCPUs (AMD EPYC).", "r²SCAN+rVV10 potentials and edges of a bulk crystal in our DFT code (18 atoms): 7 s on 16 vCPUs (AMD EPYC).", "HSE06 band edges of a bulk crystal in our DFT code (18 atoms): 8 s on 16 vCPUs (AMD EPYC).", "r²SCAN+rVV10 relaxation of a slab in our DFT code, 3 runs (36 to 108 atoms): 62 to 263 s each on 16 vCPUs (AMD EPYC, Intel Xeon).", "r²SCAN+rVV10 single point of a slab in our DFT code, 3 runs (36 to 108 atoms): 57 to 341 s each on 16 vCPUs (AMD EPYC, Intel Xeon)."]}